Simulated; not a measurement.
{"formula": "Y2AlGe6", "space_group": "C2/m", "property": "plasma frequency and Fermi velocity", "method": {"name": "r²SCAN", "program": "The DFT code and BoltzTraP2 26.3.1", "known_error": "In our tests on 28 metals, its plasma frequencies missed the measured ones by 13% in the median and were mostly too high, most of all in the magnets Fe and FeSn, at 1.7 and 2.6 times the measured."}, "notes": ["BoltzTraP2 interpolated the bands from 1207 irreducible k-points. The sums over the Fermi surface are at 300 K, without spin–orbit coupling. The plasma frequency is Drude's, unscreened. All electrons are taken to have one mean free path λ, which isn't calculated. Correlations that make electrons heavier are left out."], "values": {"plasma_frequency_eV": 3.19, "rms_fermi_velocity_1e5_m_per_s": 5.74, "resistivity_times_mean_free_path_1e-16_ohm_m2": 30.7, "lowest_plasma_frequency_eV": 2.15, "highest_plasma_frequency_eV": 3.72, "resistivity_times_mean_free_path_along_best_axis_1e-16_ohm_m2": 23.5, "resistivity_times_mean_free_path_along_worst_axis_1e-16_ohm_m2": 57.1}, "structure": {"cell": {"a": 8.318, "b": 8.54, "c": 10.489, "beta": 102.16}, "sites": [["Y", "8j", 0.0907, 0.2472, 0.3382], ["Al", "4i", 0.1967, 0, 0.8004], ["Ge", "4i", 0.0711, 0, 0.1172], ["Ge", "4i", 0.1468, 0, 0.5582], ["Ge", "4i", 0.3666, 0, 0.4128], ["Ge", "4i", 0.4927, 0, 0.1178], ["Ge", "8j", 0.2172, 0.2868, 0.8828]], "relaxed_in": "r²SCAN", "starting_structure": "a guess, made by putting other elements into another crystal's structure, and relaxing or resizing it with learned potentials"}, "ground_state": {"method": "r²SCAN", "program": "dft", "energy_above_hull_meV_per_atom": 50, "magnetic_order": "none"}, "notes_on_the_results": {"notes": ["The plasma frequency is 3.72 eV at 3° from a, 3.49 along b and 2.15 at 3° from the normal to the ab plane, with a root mean square of 3.19. On their own k-mesh, these sums have 0.24 states per eV and atom at the Fermi level.", "The resistivity times λ is 23.5 × 10⁻¹⁶ Ω m² at 3° from a, 26.6 along b and 57.1 at 3° from the normal to the ab plane, with a harmonic mean of 30.7."]}, "run_times": {"this_property": ["r²SCAN single point with band energies, 7 runs (18 atoms, 120 k-points): from 33 s (bands at 73 k-points) to 1.9 min (bands at 468 k-points) on 16 vCPUs, summing to 8.8 min.", "BoltzTraP2, band interpolation and Boltzmann transport, 4 runs (18 atoms): from 5 s (9 bands, 73 irreducible k-points) to 10 s (9 bands, 1,207 irreducible k-points) on 4 vCPUs (AMD EPYC), summing to 26 s.", "Together these used 2.4 vCPU-hours."]}}